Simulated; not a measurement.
{"series": "The 180° wall on (10-10), the zigzag inversion boundary IDB*, in AlN, with Sc in place of Al, neutral, at (0.333, 0.667, 0) of the non-polar parent's cell", "what_changes": "the biaxial strain", "about": "These values are gathered from the members' own records, and the series may have further members that aren't given here. A pair of members is compared in the methods that have both. The methods disagree on it if two put it in opposite orders, each by more than any stated margin, and it's otherwise too close to tell if one is within that margin. Signs are counted likewise. A percentage is null where the mean size is within the margin. Agreement between methods doesn't show that they're right.", "quantities": [{"quantity": "the defect's binding energy to the wall, in eV", "methods_and_checks": ["Plane-wave PAW DFT at 0 K in the DFT code. The structures are r²SCAN+rVV10's, and the other methods are single points on those, scaled to their own lattices. No measured binding energy was found. In cells of 1.5 to 2.25 times the area, those of 54 cases in wurtzites changed on average by 7% of their mean size (one more took another form), three in PbTiO₃ by 27% and nine in HfO₂ by 23%."], "members": [{"member": "−2%", "r²SCAN+rVV10": 0.022, "r²SCAN": 0.022, "PBEsol": 0.016, "LDA": 0.017, "HSE06": 0.019}, {"member": "0%", "r²SCAN+rVV10": 0.077, "r²SCAN": 0.071, "PBEsol": 0.086, "LDA": 0.092, "HSE06": 0.08}, {"member": "+2%", "r²SCAN+rVV10": 0.132, "r²SCAN": 0.126, "PBEsol": 0.134, "LDA": 0.142, "HSE06": 0.133}, {"member": "+4%", "r²SCAN+rVV10": 0.164, "r²SCAN": 0.159, "PBEsol": 0.161, "LDA": 0.169, "HSE06": 0.164}], "agreement": {"margin": 0.02, "all methods": {"on_each_member's_sign": {"agree": 3, "disagree": 0, "too_close_to_tell": 1}, "on_each_pair's_order": {"agree": 6, "disagree": 0}}, "r²SCAN against r²SCAN+rVV10": {"on_each_member's_sign": {"agree": 4, "disagree": 0}, "on_each_pair's_order": {"agree": 6, "disagree": 0}, "mean_difference": -0.00425, "mean_absolute_difference_as_percent_of_the_mean_size": 4.3, "mean_absolute_difference_in_changes_between_members_as_percent_of_their_mean_size": 4.0}, "PBEsol against r²SCAN+rVV10": {"on_each_member's_sign": {"agree": 3, "disagree": 0, "too_close_to_tell": 1}, "on_each_pair's_order": {"agree": 6, "disagree": 0}, "mean_difference": 0.0005, "mean_absolute_difference_as_percent_of_the_mean_size": 5.1, "mean_absolute_difference_in_changes_between_members_as_percent_of_their_mean_size": 10.4}, "LDA against r²SCAN+rVV10": {"on_each_member's_sign": {"agree": 3, "disagree": 0, "too_close_to_tell": 1}, "on_each_pair's_order": {"agree": 6, "disagree": 0}, "mean_difference": 0.00625, "mean_absolute_difference_as_percent_of_the_mean_size": 8.9, "mean_absolute_difference_in_changes_between_members_as_percent_of_their_mean_size": 13.5}, "HSE06 against r²SCAN+rVV10": {"on_each_member's_sign": {"agree": 3, "disagree": 0, "too_close_to_tell": 1}, "on_each_pair's_order": {"agree": 6, "disagree": 0}, "mean_difference": 0.00025, "mean_absolute_difference_as_percent_of_the_mean_size": 1.8, "mean_absolute_difference_in_changes_between_members_as_percent_of_their_mean_size": 4.0}}}, {"quantity": "the barrier of the step through the defect, as the mean of its two directions, less the clean wall's, in eV", "methods_and_checks": ["Plane-wave PAW DFT at 0 K in the DFT code. The structures are r²SCAN+rVV10's, and the other methods are single points on those, scaled to their own lattices. These barriers are for a periodic cell, and none has been checked against a measurement. In AlN eight defects' effects on one changed by 100% of their mean size, on average, in a cell of twice the area. The wall was held flat, so that all the rows of atoms in one plane reverse together. A wall that moves row by row meets lower barriers."], "members": [{"member": "−2%", "r²SCAN+rVV10": 0.088, "r²SCAN": 0.095, "PBEsol": 0.055, "LDA": 0.051, "HSE06": 0.089}, {"member": "0%", "r²SCAN+rVV10": 0.029, "r²SCAN": 0.037, "PBEsol": 0.003, "LDA": -0.005, "HSE06": 0.032}, {"member": "+2%", "r²SCAN+rVV10": -0.015, "r²SCAN": -0.008, "PBEsol": -0.035, "LDA": -0.043, "HSE06": -0.011}, {"member": "+4%", "r²SCAN+rVV10": -0.043, "r²SCAN": -0.037, "PBEsol": -0.058, "LDA": -0.065, "HSE06": -0.04}], "agreement": {"margin": 0.02, "all methods": {"on_each_member's_sign": {"agree": 2, "disagree": 0, "too_close_to_tell": 2}, "on_each_pair's_order": {"agree": 6, "disagree": 0}}, "r²SCAN against r²SCAN+rVV10": {"on_each_member's_sign": {"agree": 3, "disagree": 0, "too_close_to_tell": 1}, "on_each_pair's_order": {"agree": 6, "disagree": 0}, "mean_difference": 0.007, "mean_absolute_difference_as_percent_of_the_mean_size": 16.0, "mean_absolute_difference_in_changes_between_members_as_percent_of_their_mean_size": 1.4}, "PBEsol against r²SCAN+rVV10": {"on_each_member's_sign": {"agree": 2, "disagree": 0, "too_close_to_tell": 2}, "on_each_pair's_order": {"agree": 6, "disagree": 0}, "mean_difference": -0.0235, "mean_absolute_difference_as_percent_of_the_mean_size": 53.7, "mean_absolute_difference_in_changes_between_members_as_percent_of_their_mean_size": 13.7}, "LDA against r²SCAN+rVV10": {"on_each_member's_sign": {"agree": 2, "disagree": 0, "too_close_to_tell": 2}, "on_each_pair's_order": {"agree": 6, "disagree": 0}, "mean_difference": -0.0302, "mean_absolute_difference_as_percent_of_the_mean_size": 69.1, "mean_absolute_difference_in_changes_between_members_as_percent_of_their_mean_size": 11.7}, "HSE06 against r²SCAN+rVV10": {"on_each_member's_sign": {"agree": 3, "disagree": 0, "too_close_to_tell": 1}, "on_each_pair's_order": {"agree": 6, "disagree": 0}, "mean_difference": 0.00275, "mean_absolute_difference_as_percent_of_the_mean_size": 6.3, "mean_absolute_difference_in_changes_between_members_as_percent_of_their_mean_size": 2.1}}}, {"quantity": "the highest climb to pass the defect, in the harder direction, less the clean wall's barrier, in eV", "methods_and_checks": ["Plane-wave PAW DFT at 0 K in the DFT code. The structures are r²SCAN+rVV10's, and the other methods are single points on those, scaled to their own lattices. These barriers are for a periodic cell, and none has been checked against a measurement. In AlN eight defects' effects on one changed by 100% of their mean size, on average, in a cell of twice the area. The wall was held flat, so that all the rows of atoms in one plane reverse together. A wall that moves row by row meets lower barriers."], "members": [{"member": "−2%", "r²SCAN+rVV10": 0.145, "r²SCAN": 0.154, "PBEsol": 0.087, "LDA": 0.085, "HSE06": 0.134}, {"member": "0%", "r²SCAN+rVV10": 0.094, "r²SCAN": 0.095, "PBEsol": 0.103, "LDA": 0.109, "HSE06": 0.097}, {"member": "+2%", "r²SCAN+rVV10": 0.144, "r²SCAN": 0.138, "PBEsol": 0.146, "LDA": 0.155, "HSE06": 0.145}, {"member": "+4%", "r²SCAN+rVV10": 0.171, "r²SCAN": 0.165, "PBEsol": 0.167, "LDA": 0.175, "HSE06": 0.17}], "agreement": {"margin": 0.02, "all methods": {"on_each_member's_sign": {"agree": 4, "disagree": 0}, "on_each_pair's_order": {"agree": 2, "disagree": 1, "too_close_to_tell": 3}}, "r²SCAN against r²SCAN+rVV10": {"on_each_member's_sign": {"agree": 4, "disagree": 0}, "on_each_pair's_order": {"agree": 4, "disagree": 0, "too_close_to_tell": 2}, "mean_difference": -0.0005, "mean_absolute_difference_as_percent_of_the_mean_size": 4.0, "mean_absolute_difference_in_changes_between_members_as_percent_of_their_mean_size": 22.4}, "PBEsol against r²SCAN+rVV10": {"on_each_member's_sign": {"agree": 4, "disagree": 0}, "on_each_pair's_order": {"agree": 4, "disagree": 0, "too_close_to_tell": 2}, "mean_difference": -0.0128, "mean_absolute_difference_as_percent_of_the_mean_size": 13.2, "mean_absolute_difference_in_changes_between_members_as_percent_of_their_mean_size": 89.2}, "LDA against r²SCAN+rVV10": {"on_each_member's_sign": {"agree": 4, "disagree": 0}, "on_each_pair's_order": {"agree": 3, "disagree": 1, "too_close_to_tell": 2}, "mean_difference": -0.0075, "mean_absolute_difference_as_percent_of_the_mean_size": 16.2, "mean_absolute_difference_in_changes_between_members_as_percent_of_their_mean_size": 100.0}, "HSE06 against r²SCAN+rVV10": {"on_each_member's_sign": {"agree": 4, "disagree": 0}, "on_each_pair's_order": {"agree": 5, "disagree": 0, "too_close_to_tell": 1}, "mean_difference": -0.002, "mean_absolute_difference_as_percent_of_the_mean_size": 2.9, "mean_absolute_difference_in_changes_between_members_as_percent_of_their_mean_size": 19.0}}}]}